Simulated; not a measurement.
{"formula": "Ca3CuIn3Sn2", "space_group": "P-62m", "property": "orbital make-up of the electronic states", "method": {"name": "r²SCAN, with Löwdin's projections of the states", "program": "our DFT code", "known_error": "In our tests on 61 crystals, our DFT code and VASP agreed within 0.05 eV on a centre and 1 point on a share nine times in ten, but another choice of orbitals often changes a share by 10 to 60% of itself, and typically moves a centre by 0.1 eV, or by 0.3 for an early metal's d and 0.7 for a metal's p."}, "notes": ["Our DFT code projects the states on free atoms' orbitals, made orthogonal by Löwdin's method, and our own script averages over energy, so counts and shares are approximate.", "A shell's centre is the mean energy of the middle 80% of its filled states, over all its element's atoms, and its marks are the means around their 10% and 90% points. Its count includes its share of the bonds, so a formally empty shell has one too.", "Energies are from the Fermi level, and states are counted down to −12 eV, or −17 for In 5s, In 5p, Sn 5s and Sn 5p. A shell may have gaps between its marks, so its centre is a mean and needn't be a level. Weight in a distant band can pull a mark far out, and the centre too.", "Densities of states are of both spins, and are converged to about 5%, except beside narrow peaks and in dips. Those at the Fermi level are averaged over about 0.1 eV, so beside a steep edge they take in its tail.", "The rest of the states lies in shells that aren't named, such as most elements' outer s, or in no orbital, as between the atoms. Most metals' empty p shells aren't projected on, so their neighbours' counts and shares take in part of that weight.", "The empty d shell of Ca is projected on for the shares, and not for the counts.", "The d shell of Ca is wide enough to take in part of the neighbours' states, so its weight at the Fermi level can be too high.", "These states are calculated without spin–orbit coupling, which would split In 5p and Sn 5p."], "structure": {"cell": {"a": 7.631, "c": 4.521}, "sites": [["Ca", "3f", 0.4046, 0, 0], ["Cu", "1a", 0, 0, 0], ["In", "3g", 0.7667, 0, 0.5], ["Sn", "2d", "1/3", "2/3", 0.5]], "relaxed_in": "r²SCAN", "starting_structure": "a guess, made by putting other elements into a known structure and scaling its cell"}, "values": {"filled_shells": {"Cu 3d": {"electrons_per_atom": 9.7, "centre_eV": -3.01, "lower_mark_eV": -3.4, "upper_mark_eV": -2.6}, "In 5s": {"electrons_per_atom": 1.3, "centre_eV": -5.59, "lower_mark_eV": -8.6, "upper_mark_eV": -1.4}, "In 5p": {"electrons_per_atom": 2.5, "centre_eV": -2.85, "lower_mark_eV": -7.3, "upper_mark_eV": -0.6}, "Sn 5s": {"electrons_per_atom": 1.5, "centre_eV": -7.39, "lower_mark_eV": -8.9, "upper_mark_eV": -3.3}, "Sn 5p": {"electrons_per_atom": 3.5, "centre_eV": -2.13, "lower_mark_eV": -5.2, "upper_mark_eV": -0.6}}, "states_at_the_fermi_level_per_eV_per_atom": 0.23, "mean_states_per_eV_per_atom_in_ranges_from_the_fermi_level": {"−1.5 to 0 eV": 0.48, "−0.3 to 0 eV": 0.27, "0 to 0.3 eV": 0.24, "0 to 1.5 eV": 0.34}, "shares_at_the_fermi_level_percent": {"In 5p": 29, "Ca 3d": 25, "Sn 5p": 23, "In 5s": 11, "Cu 3d": 3, "Sn 5s": 3, "the rest": 7}, "states_at_the_fermi_level_per_eV_per_atom_of_its_element": {"Ca 3d": 0.17, "Cu 3d": 0.067, "In 5s": 0.073, "In 5p": 0.2, "Sn 5s": 0.027, "Sn 5p": 0.24}}, "ground_state": {"method": "r²SCAN", "program": "our DFT code", "energy_above_hull_meV_per_atom": 24, "magnetic_order": "none"}, "notes_on_the_results": {"notes": ["Within 1.5 eV of the Fermi level the density of states, per eV and atom and averaged over about 0.1 eV, is highest (0.68) at −0.85 eV. Within 1.5 eV of the Fermi level it is lowest (0.22) at +0.10 eV."]}, "run_times": {"this_property": ["Our DFT code, r²SCAN single point with density of states, 2 runs (9 atoms, 288 k-points, 1,500-point k-mesh for the density of states): 31 s each on 16 vCPUs (AMD EPYC).", "Of these, the runs added for the analysis of the shells (methods run: r²SCAN) used 8.3 vCPU-minutes.", "Of these, the runs added for the analysis of the Fermi level (methods run: r²SCAN) used 8.3 vCPU-minutes.", "A calculation may also rest on runs that weren't added for it."]}}